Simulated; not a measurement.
{"series": "Thermal ALD on γ-TiAl(110) with AlCl3 and then H2", "what_changes": "the metal's precursor", "about": "These values are gathered from the members' own records, and the series may have further members that aren't given here. A pair of members is compared in the methods that have both. The methods disagree on it if two put it in opposite orders, each by more than any stated margin, and it's otherwise too close to tell if one is within that margin. Signs are counted likewise. A percentage is null where the mean size is within the margin. Agreement between methods doesn't show that they're right.", "quantities": [{"quantity": "the lowest temperature at which the precursor by itself goes on depositing its metal, or a carbide, nitride, oxide or phosphide of it, in K", "methods_and_checks": ["Our own mean-field simulations of thermal ALD on one face of the film, every 25 °C from 50 to 650 °C, with rate constants from plane-wave DFT: rev-vdW-DF2's structures and vibrations, and each functional's single points. Doses are 10 Pa of the precursor for 2 s and 100 Pa of each co-reactant for 10 s. optB88-vdW is close kin to rev-vdW-DF2, and RPBE has no dispersion, which can give a molecule a false barrier to landing. The model has only the film's own surface and buries free carbon only where a quantity says so, so it can miss the decomposition that ends a real window. It assumes that by-products never return, so that an uphill cycle can run, that a dose of Si or B limits itself, and that just one layer of a compound film can react in a cycle, and mixes freely. It also assumes that H and a co-reactant's own species don't crowd the precursor's, though in DFT's layers they do. Many windows rest on that, so a note gives rev-vdW-DF2's value with shared crowding where it differs. Each cycle has its own list of steps, whose choice can change a carbon-bearing precursor's growth hundreds of times, and decide whether there is any. A full layer can jam, since a step's products need their whole size in it, which can give a false lack of growth. Growth can be very sensitive to those sizes: making one residue 7% smaller cut one cycle's a hundredfold, and giving fragments that differ only in H their own sizes, in place of one, moved some onsets by over 200 K, in several functionals alike. Growth counts as the film's where it's near its composition, the precursor doesn't go on depositing with its residues, and no one foreign solid stays favoured, with over one atom a nm² of its foreign elements on the face, through all the doses (in unlimited growth, the precursor's) of the last cycle, or of most of the last ones where they swing. One usually is after some dose, so a real film may be impure. Growth doesn't count as self-limited where a longer dose of the precursor, or of a co-reactant with Al or Zn, was found to raise the deposit steeply, to several layers. All four functionals put every checked deposition from a halide, a carbonyl or RuO4 too far uphill, by about half of its enthalpy's mean size, so a lack of growth, or etching, may be false even where they agree. This model missed our pass mark against published processes (70% of each outcome right, and temperatures within 50 K, better than guessing their median and 75% in order). So did an earlier version, whose cases guided its changes. It ran at its own doses, on flat faces, and is fitted to no case, but wasn't built blind to any. Growth counted, self-limited or not, at any temperature that the paper tried, unless one foreign solid stayed favoured. The figures are rev-vdW-DF2's. Its new cases are too few for a pass. Of 6 processes that grew the metal, it grew it in 3, but all of those are just old cases with one more dose. In 6 that grew an oxide or a nitride, it grew no metal, but nothing else either. For 7 precursors, its temperatures of decomposition were a mean 219 K from the published ones (42% of the absolute temperature; +162 K with its sign), or 120 K (23%; +40 K) if their carbon can become graphite, against 85 K for guessing their median. Many of the published ones are only upper bounds, and one is disputed. On the old cases, which are no test of the changes, it grew the metal in 19 of the 24 that did (RPBE in 4, and rev-vdW-DF2 in 2 if every adsorbate crowds every other), and wrongly in 3 of the 11 that didn't. It was off by 78 K (16%; +58 K) in 18 lowest reported temperatures of growth, against 47 K for guessing, and by 267 K (50%; +255 K) in 8 of decomposition, or 126 K (24%; +37 K) with graphite, against 86 K. Temperatures outside 50 to 650 °C count as those ends, and without graphite 9 of the 15 precursors didn't decompose below 650 °C. Most of the processes that grew the metal burn the ligands of Ru, Rh or Ir, and none confirms the model's growth from a chloride, or of a silicide or an aluminide. The model also missed our pass mark on published processes for Co, Cu, Ni, Pt, W and four nitrides, with no silicide or aluminide among them. They were listed beforehand, but the model was then changed after runs on closely related cycles, and a few weren't calculated. In rev-vdW-DF2 it grew the metal in 13 of 15 that did (7 if every adsorbate crowds every other, and 4 in RPBE), though two of those were only a Cu precursor's own decomposition. The count stayed at 13 until more of nitrogen's steps were added, which made it 14, but that came after these results had been seen, so the gain is no test. It grew the metal in just 2 of 12 more that had been set aside as poorer tests. It grew a conducting nitride in 2 of 10 that did, and only from 450 °C. Of 28 that gave an oxide, another nitride or nothing, it wrongly grew the conductor in 11 (4 with that crowding), and nothing in 14. With O₂ or O₃ as the only co-reactant, all 12 processes of Co, Cu, Ni and W really gave oxides, but it gave the metal in 7. It was off by a mean 122 K (23% of the absolute temperature; +89 K with its sign) in 11 lowest reported temperatures of growth, most of all on the nitrides, against 79 K for guessing their median. In 11 temperatures of decomposition, many only bounds and none on Cu or Ni, it was off by 264 K (51%; +264 K), or 135 K (26%; +84 K) with graphite, against 66 K. Those figures count as 650 °C the 2 that didn't grow below that, and the 7 that didn't decompose (1 with graphite)."], "members": [{"member": "Ti(C6H6)2", "note": "No temperature can be given in rev-vdW-DF2, r²SCAN+rVV10, optB88-vdW and RPBE. The precursor's carbon has no sink in the model's main runs, so any that stays shuts the face, and limits the growth by assumption. A lack of deposition by the precursor alone, or a window's upper end, is therefore no sign that it's stable. In the other limit, if its carbon can also become graphite with no barrier, which may be too easy, the precursor alone first goes on depositing at 325 °C in rev-vdW-DF2. Only bare C atoms and chains become graphite, so any other fragments can jam the face, and delay that by over 100 K. Near or below the simulated amounts of C*, DFT's layers rebuild the face or react, so their saturation is unsure, and a real face may go on reacting."}, {"member": "Ti(CH3)Cl3", "note": "No temperature can be given in rev-vdW-DF2 and optB88-vdW. With shared crowding, 523 K. Any metal from the precursor by itself grows at this compound face's rates, though it would soon cover the face, so such growth may be false. The precursor's carbon has no sink in the model's main runs, so any that stays shuts the face, and limits the growth by assumption. A lack of deposition by the precursor alone, or a window's upper end, is therefore no sign that it's stable. In the other limit, if its carbon can also become graphite with no barrier, which may be too easy, the precursor alone first goes on depositing at 175 °C in rev-vdW-DF2. Only bare C atoms and chains become graphite, so any other fragments can jam the face, and delay that by over 100 K. TiCl3 leaves as fast as its vapour pressure in the model allows at 200 °C in r²SCAN+rVV10. That rate is an upper bound, and the pressure can be several powers of ten off, so any etching, onset or end of growth there is unsure. Near or below the simulated amounts of C*, DFT's layers rebuild the face or react, so their saturation is unsure, and a real face may go on reacting."}, {"member": "Ti(CH3CH(CH3)O)4", "note": "No temperature can be given in rev-vdW-DF2, r²SCAN+rVV10, optB88-vdW and RPBE. The precursor's carbon has no sink in the model's main runs, so any that stays shuts the face, and limits the growth by assumption. A lack of deposition by the precursor alone, or a window's upper end, is therefore no sign that it's stable. In the other limit, if its carbon can also become graphite with no barrier, which may be too easy, the precursor alone still stops up to 650 °C in rev-vdW-DF2. Other residues, or fragments that don't reach bare C, can still shut the face, so that is no sign of stability either. Near or below the simulated amounts of C* and O*, DFT's layers rebuild the face or react, so their saturation is unsure, and a real face may go on reacting."}, {"member": "Ti(N(CH3)2)2Cl2", "note": "No temperature can be given in r²SCAN+rVV10 and RPBE. With shared crowding, 648 K. Any metal from the precursor by itself grows at this compound face's rates, though it would soon cover the face, so such growth may be false. The precursor's carbon has no sink in the model's main runs, so any that stays shuts the face, and limits the growth by assumption. A lack of deposition by the precursor alone, or a window's upper end, is therefore no sign that it's stable. In the other limit, if its carbon can also become graphite with no barrier, which may be too easy, the precursor alone first goes on depositing at 400 °C in rev-vdW-DF2. Only bare C atoms and chains become graphite, so any other fragments can jam the face, and delay that by over 100 K. Near or below the simulated amounts of C* and Cl*, DFT's layers rebuild the face or react, so their saturation is unsure, and a real face may go on reacting.", "rev-vdW-DF2": 873.0, "optB88-vdW": 773.0}, {"member": "Ti(N(CH3)2)3Cp", "note": "No temperature can be given in rev-vdW-DF2, r²SCAN+rVV10, optB88-vdW and RPBE. The precursor's carbon has no sink in the model's main runs, so any that stays shuts the face, and limits the growth by assumption. A lack of deposition by the precursor alone, or a window's upper end, is therefore no sign that it's stable. In the other limit, if its carbon can also become graphite with no barrier, which may be too easy, the precursor alone still stops up to 650 °C in rev-vdW-DF2. Other residues, or fragments that don't reach bare C, can still shut the face, so that is no sign of stability either. Near or below the simulated amounts of C*, DFT's layers rebuild the face or react, so their saturation is unsure, and a real face may go on reacting."}, {"member": "Ti(N(CH3)2)4", "note": "No temperature can be given in rev-vdW-DF2, r²SCAN+rVV10, optB88-vdW and RPBE. The precursor's carbon has no sink in the model's main runs, so any that stays shuts the face, and limits the growth by assumption. A lack of deposition by the precursor alone, or a window's upper end, is therefore no sign that it's stable. In the other limit, if its carbon can also become graphite with no barrier, which may be too easy, the precursor alone still stops up to 650 °C in rev-vdW-DF2. Other residues, or fragments that don't reach bare C, can still shut the face, so that is no sign of stability either. Near or below the simulated amounts of C*, DFT's layers rebuild the face or react, so their saturation is unsure, and a real face may go on reacting."}, {"member": "TiBr4", "note": "None up to 923 K in rev-vdW-DF2, r²SCAN+rVV10, optB88-vdW and RPBE. TiBr3 leaves as fast as its vapour pressure in the model allows at 200 °C in r²SCAN+rVV10; 200 to 225 °C in optB88-vdW. That rate is an upper bound, and the pressure can be several powers of ten off, so any etching, onset or end of growth there is unsure."}, {"member": "TiCl4", "note": "None up to 923 K in rev-vdW-DF2, r²SCAN+rVV10, optB88-vdW and RPBE. TiCl3 leaves as fast as its vapour pressure in the model allows at 175 to 200 °C in rev-vdW-DF2; 200 °C in r²SCAN+rVV10; 225 °C in optB88-vdW. That rate is an upper bound, and the pressure can be several powers of ten off, so any etching, onset or end of growth there is unsure. Near or below the simulated amounts of Cl*, DFT's layers rebuild the face or react, so their saturation is unsure, and a real face may go on reacting."}, {"member": "TiCpCl3", "note": "No temperature can be given in rev-vdW-DF2, r²SCAN+rVV10, optB88-vdW and RPBE. The precursor's carbon has no sink in the model's main runs, so any that stays shuts the face, and limits the growth by assumption. A lack of deposition by the precursor alone, or a window's upper end, is therefore no sign that it's stable. In the other limit, if its carbon can also become graphite with no barrier, which may be too easy, the precursor alone first goes on depositing at 425 °C in rev-vdW-DF2. Only bare C atoms and chains become graphite, so any other fragments can jam the face, and delay that by over 100 K. Near or below the simulated amounts of C* and Cl*, DFT's layers rebuild the face or react, so their saturation is unsure, and a real face may go on reacting."}, {"member": "TiF4", "note": "None up to 923 K in rev-vdW-DF2, r²SCAN+rVV10, optB88-vdW and RPBE. AlF or AlF3 or TiF3 leaves as fast as its vapour pressure in the model allows at 275 to 300 and 375 °C in rev-vdW-DF2; 375 to 450 and 500 °C in r²SCAN+rVV10; 325 to 350 °C in optB88-vdW. That rate is an upper bound, and the pressure can be several powers of ten off, so any etching, onset or end of growth there is unsure."}, {"member": "TiI4", "note": "None up to 923 K in rev-vdW-DF2, r²SCAN+rVV10, optB88-vdW and RPBE. TiI3 (which is assumed to be as volatile as TiBr3) leaves as fast as its vapour pressure in the model allows at 200 to 225 °C in r²SCAN+rVV10; 200 to 225 °C in optB88-vdW. That rate is an upper bound, and the pressure can be several powers of ten off, so any etching, onset or end of growth there is unsure."}]}, {"quantity": "the lowest temperature at which one dose of the precursor by itself leaves a C atom a nm² in broken ligands, in K", "methods_and_checks": ["Our own mean-field simulations of thermal ALD on one face of the film, every 25 °C from 50 to 650 °C, with rate constants from plane-wave DFT: rev-vdW-DF2's structures and vibrations, and each functional's single points. Doses are 10 Pa of the precursor for 2 s and 100 Pa of each co-reactant for 10 s. optB88-vdW is close kin to rev-vdW-DF2, and RPBE has no dispersion, which can give a molecule a false barrier to landing. The model has only the film's own surface and buries free carbon only where a quantity says so, so it can miss the decomposition that ends a real window. It assumes that by-products never return, so that an uphill cycle can run, that a dose of Si or B limits itself, and that just one layer of a compound film can react in a cycle, and mixes freely. It also assumes that H and a co-reactant's own species don't crowd the precursor's, though in DFT's layers they do. Many windows rest on that, so a note gives rev-vdW-DF2's value with shared crowding where it differs. Each cycle has its own list of steps, whose choice can change a carbon-bearing precursor's growth hundreds of times, and decide whether there is any. A full layer can jam, since a step's products need their whole size in it, which can give a false lack of growth. Growth can be very sensitive to those sizes: making one residue 7% smaller cut one cycle's a hundredfold, and giving fragments that differ only in H their own sizes, in place of one, moved some onsets by over 200 K, in several functionals alike. Growth counts as the film's where it's near its composition, the precursor doesn't go on depositing with its residues, and no one foreign solid stays favoured, with over one atom a nm² of its foreign elements on the face, through all the doses (in unlimited growth, the precursor's) of the last cycle, or of most of the last ones where they swing. One usually is after some dose, so a real film may be impure. Growth doesn't count as self-limited where a longer dose of the precursor, or of a co-reactant with Al or Zn, was found to raise the deposit steeply, to several layers. All four functionals put every checked deposition from a halide, a carbonyl or RuO4 too far uphill, by about half of its enthalpy's mean size, so a lack of growth, or etching, may be false even where they agree. This model missed our pass mark against published processes (70% of each outcome right, and temperatures within 50 K, better than guessing their median and 75% in order). So did an earlier version, whose cases guided its changes. It ran at its own doses, on flat faces, and is fitted to no case, but wasn't built blind to any. Growth counted, self-limited or not, at any temperature that the paper tried, unless one foreign solid stayed favoured. The figures are rev-vdW-DF2's. Its new cases are too few for a pass. Of 6 processes that grew the metal, it grew it in 3, but all of those are just old cases with one more dose. In 6 that grew an oxide or a nitride, it grew no metal, but nothing else either. For 7 precursors, its temperatures of decomposition were a mean 219 K from the published ones (42% of the absolute temperature; +162 K with its sign), or 120 K (23%; +40 K) if their carbon can become graphite, against 85 K for guessing their median. Many of the published ones are only upper bounds, and one is disputed. On the old cases, which are no test of the changes, it grew the metal in 19 of the 24 that did (RPBE in 4, and rev-vdW-DF2 in 2 if every adsorbate crowds every other), and wrongly in 3 of the 11 that didn't. It was off by 78 K (16%; +58 K) in 18 lowest reported temperatures of growth, against 47 K for guessing, and by 267 K (50%; +255 K) in 8 of decomposition, or 126 K (24%; +37 K) with graphite, against 86 K. Temperatures outside 50 to 650 °C count as those ends, and without graphite 9 of the 15 precursors didn't decompose below 650 °C. Most of the processes that grew the metal burn the ligands of Ru, Rh or Ir, and none confirms the model's growth from a chloride, or of a silicide or an aluminide. The model also missed our pass mark on published processes for Co, Cu, Ni, Pt, W and four nitrides, with no silicide or aluminide among them. They were listed beforehand, but the model was then changed after runs on closely related cycles, and a few weren't calculated. In rev-vdW-DF2 it grew the metal in 13 of 15 that did (7 if every adsorbate crowds every other, and 4 in RPBE), though two of those were only a Cu precursor's own decomposition. The count stayed at 13 until more of nitrogen's steps were added, which made it 14, but that came after these results had been seen, so the gain is no test. It grew the metal in just 2 of 12 more that had been set aside as poorer tests. It grew a conducting nitride in 2 of 10 that did, and only from 450 °C. Of 28 that gave an oxide, another nitride or nothing, it wrongly grew the conductor in 11 (4 with that crowding), and nothing in 14. With O₂ or O₃ as the only co-reactant, all 12 processes of Co, Cu, Ni and W really gave oxides, but it gave the metal in 7. It was off by a mean 122 K (23% of the absolute temperature; +89 K with its sign) in 11 lowest reported temperatures of growth, most of all on the nitrides, against 79 K for guessing their median. In 11 temperatures of decomposition, many only bounds and none on Cu or Ni, it was off by 264 K (51%; +264 K), or 135 K (26%; +84 K) with graphite, against 66 K. Those figures count as 650 °C the 2 that didn't grow below that, and the 7 that didn't decompose (1 with graphite)."], "members": [{"member": "Ti(C6H6)2", "note": "None up to 923 K in RPBE. Perhaps lower in rev-vdW-DF2, r²SCAN+rVV10 and optB88-vdW. The precursor's carbon has no sink in the model's main runs, so any that stays shuts the face, and limits the growth by assumption. A lack of deposition by the precursor alone, or a window's upper end, is therefore no sign that it's stable. In the other limit, if its carbon can also become graphite with no barrier, which may be too easy, the precursor alone first goes on depositing at 325 °C in rev-vdW-DF2. Only bare C atoms and chains become graphite, so any other fragments can jam the face, and delay that by over 100 K. Near or below the simulated amounts of C*, DFT's layers rebuild the face or react, so their saturation is unsure, and a real face may go on reacting.", "rev-vdW-DF2": 323.0, "r²SCAN+rVV10": 323.0, "optB88-vdW": 323.0}, {"member": "Ti(CH3)Cl3", "note": "Any metal from the precursor by itself grows at this compound face's rates, though it would soon cover the face, so such growth may be false. The precursor's carbon has no sink in the model's main runs, so any that stays shuts the face, and limits the growth by assumption. A lack of deposition by the precursor alone, or a window's upper end, is therefore no sign that it's stable. In the other limit, if its carbon can also become graphite with no barrier, which may be too easy, the precursor alone first goes on depositing at 175 °C in rev-vdW-DF2. Only bare C atoms and chains become graphite, so any other fragments can jam the face, and delay that by over 100 K. TiCl3 leaves as fast as its vapour pressure in the model allows at 200 °C in r²SCAN+rVV10. That rate is an upper bound, and the pressure can be several powers of ten off, so any etching, onset or end of growth there is unsure. Near or below the simulated amounts of C*, DFT's layers rebuild the face or react, so their saturation is unsure, and a real face may go on reacting."}, {"member": "Ti(CH3CH(CH3)O)4", "note": "None up to 923 K in RPBE. With shared crowding, 348 K. The precursor's carbon has no sink in the model's main runs, so any that stays shuts the face, and limits the growth by assumption. A lack of deposition by the precursor alone, or a window's upper end, is therefore no sign that it's stable. In the other limit, if its carbon can also become graphite with no barrier, which may be too easy, the precursor alone still stops up to 650 °C in rev-vdW-DF2. Other residues, or fragments that don't reach bare C, can still shut the face, so that is no sign of stability either. Near or below the simulated amounts of C* and O*, DFT's layers rebuild the face or react, so their saturation is unsure, and a real face may go on reacting.", "rev-vdW-DF2": 498.0, "r²SCAN+rVV10": 573.0, "optB88-vdW": 523.0}, {"member": "Ti(N(CH3)2)2Cl2", "note": "None up to 923 K in RPBE. Perhaps lower in rev-vdW-DF2, r²SCAN+rVV10 and optB88-vdW. Any metal from the precursor by itself grows at this compound face's rates, though it would soon cover the face, so such growth may be false. The precursor's carbon has no sink in the model's main runs, so any that stays shuts the face, and limits the growth by assumption. A lack of deposition by the precursor alone, or a window's upper end, is therefore no sign that it's stable. In the other limit, if its carbon can also become graphite with no barrier, which may be too easy, the precursor alone first goes on depositing at 400 °C in rev-vdW-DF2. Only bare C atoms and chains become graphite, so any other fragments can jam the face, and delay that by over 100 K. Near or below the simulated amounts of C* and Cl*, DFT's layers rebuild the face or react, so their saturation is unsure, and a real face may go on reacting.", "rev-vdW-DF2": 323.0, "r²SCAN+rVV10": 323.0, "optB88-vdW": 323.0}, {"member": "Ti(N(CH3)2)3Cp", "note": "None up to 923 K in RPBE. Perhaps lower in rev-vdW-DF2 and r²SCAN+rVV10. With shared crowding, 348 K. The precursor's carbon has no sink in the model's main runs, so any that stays shuts the face, and limits the growth by assumption. A lack of deposition by the precursor alone, or a window's upper end, is therefore no sign that it's stable. In the other limit, if its carbon can also become graphite with no barrier, which may be too easy, the precursor alone still stops up to 650 °C in rev-vdW-DF2. Other residues, or fragments that don't reach bare C, can still shut the face, so that is no sign of stability either. Near or below the simulated amounts of C*, DFT's layers rebuild the face or react, so their saturation is unsure, and a real face may go on reacting.", "rev-vdW-DF2": 323.0, "r²SCAN+rVV10": 323.0, "optB88-vdW": 348.0}, {"member": "Ti(N(CH3)2)4", "note": "None up to 923 K in RPBE. The precursor's carbon has no sink in the model's main runs, so any that stays shuts the face, and limits the growth by assumption. A lack of deposition by the precursor alone, or a window's upper end, is therefore no sign that it's stable. In the other limit, if its carbon can also become graphite with no barrier, which may be too easy, the precursor alone still stops up to 650 °C in rev-vdW-DF2. Other residues, or fragments that don't reach bare C, can still shut the face, so that is no sign of stability either. Near or below the simulated amounts of C*, DFT's layers rebuild the face or react, so their saturation is unsure, and a real face may go on reacting."}, {"member": "TiCpCl3", "note": "None up to 923 K in RPBE. With shared crowding, 698 K. The precursor's carbon has no sink in the model's main runs, so any that stays shuts the face, and limits the growth by assumption. A lack of deposition by the precursor alone, or a window's upper end, is therefore no sign that it's stable. In the other limit, if its carbon can also become graphite with no barrier, which may be too easy, the precursor alone first goes on depositing at 425 °C in rev-vdW-DF2. Only bare C atoms and chains become graphite, so any other fragments can jam the face, and delay that by over 100 K. Near or below the simulated amounts of C* and Cl*, DFT's layers rebuild the face or react, so their saturation is unsure, and a real face may go on reacting.", "rev-vdW-DF2": 548.0, "r²SCAN+rVV10": 573.0, "optB88-vdW": 573.0}]}, {"quantity": "the lowest temperature at which the precursor by itself goes on depositing if its carbon can also become graphite with no barrier, in K", "methods_and_checks": ["Our own mean-field simulations of thermal ALD on one face of the film, every 25 °C from 50 to 650 °C, with rate constants from plane-wave DFT: rev-vdW-DF2's structures and vibrations, and each functional's single points. Doses are 10 Pa of the precursor for 2 s and 100 Pa of each co-reactant for 10 s. optB88-vdW is close kin to rev-vdW-DF2, and RPBE has no dispersion, which can give a molecule a false barrier to landing. The model has only the film's own surface and buries free carbon only where a quantity says so, so it can miss the decomposition that ends a real window. It assumes that by-products never return, so that an uphill cycle can run, that a dose of Si or B limits itself, and that just one layer of a compound film can react in a cycle, and mixes freely. It also assumes that H and a co-reactant's own species don't crowd the precursor's, though in DFT's layers they do. Many windows rest on that, so a note gives rev-vdW-DF2's value with shared crowding where it differs. Each cycle has its own list of steps, whose choice can change a carbon-bearing precursor's growth hundreds of times, and decide whether there is any. A full layer can jam, since a step's products need their whole size in it, which can give a false lack of growth. Growth can be very sensitive to those sizes: making one residue 7% smaller cut one cycle's a hundredfold, and giving fragments that differ only in H their own sizes, in place of one, moved some onsets by over 200 K, in several functionals alike. Growth counts as the film's where it's near its composition, the precursor doesn't go on depositing with its residues, and no one foreign solid stays favoured, with over one atom a nm² of its foreign elements on the face, through all the doses (in unlimited growth, the precursor's) of the last cycle, or of most of the last ones where they swing. One usually is after some dose, so a real film may be impure. Growth doesn't count as self-limited where a longer dose of the precursor, or of a co-reactant with Al or Zn, was found to raise the deposit steeply, to several layers. All four functionals put every checked deposition from a halide, a carbonyl or RuO4 too far uphill, by about half of its enthalpy's mean size, so a lack of growth, or etching, may be false even where they agree. This model missed our pass mark against published processes (70% of each outcome right, and temperatures within 50 K, better than guessing their median and 75% in order). So did an earlier version, whose cases guided its changes. It ran at its own doses, on flat faces, and is fitted to no case, but wasn't built blind to any. Growth counted, self-limited or not, at any temperature that the paper tried, unless one foreign solid stayed favoured. The figures are rev-vdW-DF2's. Its new cases are too few for a pass. Of 6 processes that grew the metal, it grew it in 3, but all of those are just old cases with one more dose. In 6 that grew an oxide or a nitride, it grew no metal, but nothing else either. For 7 precursors, its temperatures of decomposition were a mean 219 K from the published ones (42% of the absolute temperature; +162 K with its sign), or 120 K (23%; +40 K) if their carbon can become graphite, against 85 K for guessing their median. Many of the published ones are only upper bounds, and one is disputed. On the old cases, which are no test of the changes, it grew the metal in 19 of the 24 that did (RPBE in 4, and rev-vdW-DF2 in 2 if every adsorbate crowds every other), and wrongly in 3 of the 11 that didn't. It was off by 78 K (16%; +58 K) in 18 lowest reported temperatures of growth, against 47 K for guessing, and by 267 K (50%; +255 K) in 8 of decomposition, or 126 K (24%; +37 K) with graphite, against 86 K. Temperatures outside 50 to 650 °C count as those ends, and without graphite 9 of the 15 precursors didn't decompose below 650 °C. Most of the processes that grew the metal burn the ligands of Ru, Rh or Ir, and none confirms the model's growth from a chloride, or of a silicide or an aluminide. The model also missed our pass mark on published processes for Co, Cu, Ni, Pt, W and four nitrides, with no silicide or aluminide among them. They were listed beforehand, but the model was then changed after runs on closely related cycles, and a few weren't calculated. In rev-vdW-DF2 it grew the metal in 13 of 15 that did (7 if every adsorbate crowds every other, and 4 in RPBE), though two of those were only a Cu precursor's own decomposition. The count stayed at 13 until more of nitrogen's steps were added, which made it 14, but that came after these results had been seen, so the gain is no test. It grew the metal in just 2 of 12 more that had been set aside as poorer tests. It grew a conducting nitride in 2 of 10 that did, and only from 450 °C. Of 28 that gave an oxide, another nitride or nothing, it wrongly grew the conductor in 11 (4 with that crowding), and nothing in 14. With O₂ or O₃ as the only co-reactant, all 12 processes of Co, Cu, Ni and W really gave oxides, but it gave the metal in 7. It was off by a mean 122 K (23% of the absolute temperature; +89 K with its sign) in 11 lowest reported temperatures of growth, most of all on the nitrides, against 79 K for guessing their median. In 11 temperatures of decomposition, many only bounds and none on Cu or Ni, it was off by 264 K (51%; +264 K), or 135 K (26%; +84 K) with graphite, against 66 K. Those figures count as 650 °C the 2 that didn't grow below that, and the 7 that didn't decompose (1 with graphite)."], "members": [{"member": "Ti(C6H6)2", "note": "No temperature can be given in RPBE. With shared crowding, 648 K. The precursor's carbon has no sink in the model's main runs, so any that stays shuts the face, and limits the growth by assumption. A lack of deposition by the precursor alone, or a window's upper end, is therefore no sign that it's stable. In the other limit, if its carbon can also become graphite with no barrier, which may be too easy, the precursor alone first goes on depositing at 325 °C in rev-vdW-DF2. Only bare C atoms and chains become graphite, so any other fragments can jam the face, and delay that by over 100 K. Near or below the simulated amounts of C*, DFT's layers rebuild the face or react, so their saturation is unsure, and a real face may go on reacting.", "rev-vdW-DF2": 598.0, "r²SCAN+rVV10": 648.0, "optB88-vdW": 598.0}, {"member": "Ti(CH3)Cl3", "note": "With shared crowding, 498 K. Any metal from the precursor by itself grows at this compound face's rates, though it would soon cover the face, so such growth may be false. The precursor's carbon has no sink in the model's main runs, so any that stays shuts the face, and limits the growth by assumption. A lack of deposition by the precursor alone, or a window's upper end, is therefore no sign that it's stable. In the other limit, if its carbon can also become graphite with no barrier, which may be too easy, the precursor alone first goes on depositing at 175 °C in rev-vdW-DF2. Only bare C atoms and chains become graphite, so any other fragments can jam the face, and delay that by over 100 K. TiCl3 leaves as fast as its vapour pressure in the model allows at 200 °C in r²SCAN+rVV10. That rate is an upper bound, and the pressure can be several powers of ten off, so any etching, onset or end of growth there is unsure. Near or below the simulated amounts of C*, DFT's layers rebuild the face or react, so their saturation is unsure, and a real face may go on reacting.", "rev-vdW-DF2": 448.0, "optB88-vdW": 448.0}, {"member": "Ti(CH3CH(CH3)O)4", "note": "No temperature can be given in rev-vdW-DF2, r²SCAN+rVV10, optB88-vdW and RPBE. The precursor's carbon has no sink in the model's main runs, so any that stays shuts the face, and limits the growth by assumption. A lack of deposition by the precursor alone, or a window's upper end, is therefore no sign that it's stable. In the other limit, if its carbon can also become graphite with no barrier, which may be too easy, the precursor alone still stops up to 650 °C in rev-vdW-DF2. Other residues, or fragments that don't reach bare C, can still shut the face, so that is no sign of stability either. Near or below the simulated amounts of C* and O*, DFT's layers rebuild the face or react, so their saturation is unsure, and a real face may go on reacting."}, {"member": "Ti(N(CH3)2)2Cl2", "note": "No temperature can be given in RPBE. With shared crowding, 623 K. Any metal from the precursor by itself grows at this compound face's rates, though it would soon cover the face, so such growth may be false. The precursor's carbon has no sink in the model's main runs, so any that stays shuts the face, and limits the growth by assumption. A lack of deposition by the precursor alone, or a window's upper end, is therefore no sign that it's stable. In the other limit, if its carbon can also become graphite with no barrier, which may be too easy, the precursor alone first goes on depositing at 400 °C in rev-vdW-DF2. Only bare C atoms and chains become graphite, so any other fragments can jam the face, and delay that by over 100 K. Near or below the simulated amounts of C* and Cl*, DFT's layers rebuild the face or react, so their saturation is unsure, and a real face may go on reacting.", "rev-vdW-DF2": 673.0, "r²SCAN+rVV10": 798.0, "optB88-vdW": 648.0}, {"member": "Ti(N(CH3)2)3Cp", "note": "No temperature can be given in rev-vdW-DF2, r²SCAN+rVV10, optB88-vdW and RPBE. The precursor's carbon has no sink in the model's main runs, so any that stays shuts the face, and limits the growth by assumption. A lack of deposition by the precursor alone, or a window's upper end, is therefore no sign that it's stable. In the other limit, if its carbon can also become graphite with no barrier, which may be too easy, the precursor alone still stops up to 650 °C in rev-vdW-DF2. Other residues, or fragments that don't reach bare C, can still shut the face, so that is no sign of stability either. Near or below the simulated amounts of C*, DFT's layers rebuild the face or react, so their saturation is unsure, and a real face may go on reacting."}, {"member": "Ti(N(CH3)2)4", "note": "No temperature can be given in rev-vdW-DF2, r²SCAN+rVV10, optB88-vdW and RPBE. The precursor's carbon has no sink in the model's main runs, so any that stays shuts the face, and limits the growth by assumption. A lack of deposition by the precursor alone, or a window's upper end, is therefore no sign that it's stable. In the other limit, if its carbon can also become graphite with no barrier, which may be too easy, the precursor alone still stops up to 650 °C in rev-vdW-DF2. Other residues, or fragments that don't reach bare C, can still shut the face, so that is no sign of stability either. Near or below the simulated amounts of C*, DFT's layers rebuild the face or react, so their saturation is unsure, and a real face may go on reacting."}, {"member": "TiCpCl3", "note": "No temperature can be given in RPBE. With shared crowding, 723 K. The precursor's carbon has no sink in the model's main runs, so any that stays shuts the face, and limits the growth by assumption. A lack of deposition by the precursor alone, or a window's upper end, is therefore no sign that it's stable. In the other limit, if its carbon can also become graphite with no barrier, which may be too easy, the precursor alone first goes on depositing at 425 °C in rev-vdW-DF2. Only bare C atoms and chains become graphite, so any other fragments can jam the face, and delay that by over 100 K. Near or below the simulated amounts of C* and Cl*, DFT's layers rebuild the face or react, so their saturation is unsure, and a real face may go on reacting.", "rev-vdW-DF2": 698.0, "r²SCAN+rVV10": 773.0, "optB88-vdW": 698.0}]}, {"quantity": "the width of the film's window of self-limited growth up to 400 °C, in K (25 for each temperature in it)", "methods_and_checks": ["Our own mean-field simulations of thermal ALD on one face of the film, every 25 °C from 50 to 650 °C, with rate constants from plane-wave DFT: rev-vdW-DF2's structures and vibrations, and each functional's single points. Doses are 10 Pa of the precursor for 2 s and 100 Pa of each co-reactant for 10 s. optB88-vdW is close kin to rev-vdW-DF2, and RPBE has no dispersion, which can give a molecule a false barrier to landing. The model has only the film's own surface and buries free carbon only where a quantity says so, so it can miss the decomposition that ends a real window. It assumes that by-products never return, so that an uphill cycle can run, that a dose of Si or B limits itself, and that just one layer of a compound film can react in a cycle, and mixes freely. It also assumes that H and a co-reactant's own species don't crowd the precursor's, though in DFT's layers they do. Many windows rest on that, so a note gives rev-vdW-DF2's value with shared crowding where it differs. Each cycle has its own list of steps, whose choice can change a carbon-bearing precursor's growth hundreds of times, and decide whether there is any. A full layer can jam, since a step's products need their whole size in it, which can give a false lack of growth. Growth can be very sensitive to those sizes: making one residue 7% smaller cut one cycle's a hundredfold, and giving fragments that differ only in H their own sizes, in place of one, moved some onsets by over 200 K, in several functionals alike. Growth counts as the film's where it's near its composition, the precursor doesn't go on depositing with its residues, and no one foreign solid stays favoured, with over one atom a nm² of its foreign elements on the face, through all the doses (in unlimited growth, the precursor's) of the last cycle, or of most of the last ones where they swing. One usually is after some dose, so a real film may be impure. Growth doesn't count as self-limited where a longer dose of the precursor, or of a co-reactant with Al or Zn, was found to raise the deposit steeply, to several layers. All four functionals put every checked deposition from a halide, a carbonyl or RuO4 too far uphill, by about half of its enthalpy's mean size, so a lack of growth, or etching, may be false even where they agree. This model missed our pass mark against published processes (70% of each outcome right, and temperatures within 50 K, better than guessing their median and 75% in order). So did an earlier version, whose cases guided its changes. It ran at its own doses, on flat faces, and is fitted to no case, but wasn't built blind to any. Growth counted, self-limited or not, at any temperature that the paper tried, unless one foreign solid stayed favoured. The figures are rev-vdW-DF2's. Its new cases are too few for a pass. Of 6 processes that grew the metal, it grew it in 3, but all of those are just old cases with one more dose. In 6 that grew an oxide or a nitride, it grew no metal, but nothing else either. For 7 precursors, its temperatures of decomposition were a mean 219 K from the published ones (42% of the absolute temperature; +162 K with its sign), or 120 K (23%; +40 K) if their carbon can become graphite, against 85 K for guessing their median. Many of the published ones are only upper bounds, and one is disputed. On the old cases, which are no test of the changes, it grew the metal in 19 of the 24 that did (RPBE in 4, and rev-vdW-DF2 in 2 if every adsorbate crowds every other), and wrongly in 3 of the 11 that didn't. It was off by 78 K (16%; +58 K) in 18 lowest reported temperatures of growth, against 47 K for guessing, and by 267 K (50%; +255 K) in 8 of decomposition, or 126 K (24%; +37 K) with graphite, against 86 K. Temperatures outside 50 to 650 °C count as those ends, and without graphite 9 of the 15 precursors didn't decompose below 650 °C. Most of the processes that grew the metal burn the ligands of Ru, Rh or Ir, and none confirms the model's growth from a chloride, or of a silicide or an aluminide. The model also missed our pass mark on published processes for Co, Cu, Ni, Pt, W and four nitrides, with no silicide or aluminide among them. They were listed beforehand, but the model was then changed after runs on closely related cycles, and a few weren't calculated. In rev-vdW-DF2 it grew the metal in 13 of 15 that did (7 if every adsorbate crowds every other, and 4 in RPBE), though two of those were only a Cu precursor's own decomposition. The count stayed at 13 until more of nitrogen's steps were added, which made it 14, but that came after these results had been seen, so the gain is no test. It grew the metal in just 2 of 12 more that had been set aside as poorer tests. It grew a conducting nitride in 2 of 10 that did, and only from 450 °C. Of 28 that gave an oxide, another nitride or nothing, it wrongly grew the conductor in 11 (4 with that crowding), and nothing in 14. With O₂ or O₃ as the only co-reactant, all 12 processes of Co, Cu, Ni and W really gave oxides, but it gave the metal in 7. It was off by a mean 122 K (23% of the absolute temperature; +89 K with its sign) in 11 lowest reported temperatures of growth, most of all on the nitrides, against 79 K for guessing their median. In 11 temperatures of decomposition, many only bounds and none on Cu or Ni, it was off by 264 K (51%; +264 K), or 135 K (26%; +84 K) with graphite, against 66 K. Those figures count as 650 °C the 2 that didn't grow below that, and the 7 that didn't decompose (1 with graphite)."], "members": [{"member": "Ti(C6H6)2", "note": "The precursor's carbon has no sink in the model's main runs, so any that stays shuts the face, and limits the growth by assumption. A lack of deposition by the precursor alone, or a window's upper end, is therefore no sign that it's stable. In the other limit, if its carbon can also become graphite with no barrier, which may be too easy, the precursor alone first goes on depositing at 325 °C in rev-vdW-DF2. Only bare C atoms and chains become graphite, so any other fragments can jam the face, and delay that by over 100 K. In rev-vdW-DF2 at 325 to 400 °C a dose converts or removes nearly all of the main solid in the one layer within reach, so with a deeper reach it might go on. Near or below the simulated amounts of C* and Cl*, DFT's layers rebuild the face or react, so their saturation is unsure, and a real face may go on reacting.", "rev-vdW-DF2": 0.0, "r²SCAN+rVV10": 0.0, "optB88-vdW": 0.0, "RPBE": 0.0}, {"member": "Ti(CH3)Cl3", "note": "Any metal from the precursor by itself grows at this compound face's rates, though it would soon cover the face, so such growth may be false. The precursor's carbon has no sink in the model's main runs, so any that stays shuts the face, and limits the growth by assumption. A lack of deposition by the precursor alone, or a window's upper end, is therefore no sign that it's stable. In the other limit, if its carbon can also become graphite with no barrier, which may be too easy, the precursor alone first goes on depositing at 175 °C in rev-vdW-DF2. Only bare C atoms and chains become graphite, so any other fragments can jam the face, and delay that by over 100 K. TiCl3 leaves as fast as its vapour pressure in the model allows at 200 °C in r²SCAN+rVV10. That rate is an upper bound, and the pressure can be several powers of ten off, so any etching, onset or end of growth there is unsure. At 200 °C in optB88-vdW the cycles don't settle, but swing, and their mean is given. Such swings need the model's uniform layer, and may not be real. Up to 400 °C the film is etched as TiCl4 in only some functionals (275 °C in rev-vdW-DF2; 250 to 300 °C in optB88-vdW; 200 to 400 °C in RPBE), so that may be their error. Up to 400 °C the film is etched as TiCl3 in only some functionals (350 to 400 °C in rev-vdW-DF2; 350 to 400 °C in optB88-vdW), so that may be their error. Near or below the simulated amounts of C*, DFT's layers rebuild the face or react, so their saturation is unsure, and a real face may go on reacting.", "rev-vdW-DF2": 0.0, "r²SCAN+rVV10": 0.0, "optB88-vdW": 0.0, "RPBE": 0.0}, {"member": "Ti(CH3CH(CH3)O)4", "note": "The precursor's carbon has no sink in the model's main runs, so any that stays shuts the face, and limits the growth by assumption. A lack of deposition by the precursor alone, or a window's upper end, is therefore no sign that it's stable. In the other limit, if its carbon can also become graphite with no barrier, which may be too easy, the precursor alone still stops up to 650 °C in rev-vdW-DF2. Other residues, or fragments that don't reach bare C, can still shut the face, so that is no sign of stability either. In rev-vdW-DF2 at 325 to 400 °C a dose converts or removes nearly all of the main solid in the one layer within reach, so with a deeper reach it might go on. Near or below the simulated amounts of C*, Cl* and O*, DFT's layers rebuild the face or react, so their saturation is unsure, and a real face may go on reacting.", "rev-vdW-DF2": 0.0, "r²SCAN+rVV10": 0.0, "optB88-vdW": 0.0, "RPBE": 0.0}, {"member": "Ti(N(CH3)2)2Cl2", "note": "Any metal from the precursor by itself grows at this compound face's rates, though it would soon cover the face, so such growth may be false. The precursor's carbon has no sink in the model's main runs, so any that stays shuts the face, and limits the growth by assumption. A lack of deposition by the precursor alone, or a window's upper end, is therefore no sign that it's stable. In the other limit, if its carbon can also become graphite with no barrier, which may be too easy, the precursor alone first goes on depositing at 400 °C in rev-vdW-DF2. Only bare C atoms and chains become graphite, so any other fragments can jam the face, and delay that by over 100 K. In rev-vdW-DF2 at 375 to 400 °C a dose converts or removes nearly all of the main solid in the one layer within reach, so with a deeper reach it might go on. Near or below the simulated amounts of C* and Cl*, DFT's layers rebuild the face or react, so their saturation is unsure, and a real face may go on reacting.", "rev-vdW-DF2": 0.0, "r²SCAN+rVV10": 0.0, "optB88-vdW": 0.0, "RPBE": 0.0}, {"member": "Ti(N(CH3)2)3Cp", "note": "The precursor's carbon has no sink in the model's main runs, so any that stays shuts the face, and limits the growth by assumption. A lack of deposition by the precursor alone, or a window's upper end, is therefore no sign that it's stable. In the other limit, if its carbon can also become graphite with no barrier, which may be too easy, the precursor alone still stops up to 650 °C in rev-vdW-DF2. Other residues, or fragments that don't reach bare C, can still shut the face, so that is no sign of stability either. In rev-vdW-DF2 at 325 to 400 °C a dose converts or removes nearly all of the main solid in the one layer within reach, so with a deeper reach it might go on. Near or below the simulated amounts of C* and Cl*, DFT's layers rebuild the face or react, so their saturation is unsure, and a real face may go on reacting.", "rev-vdW-DF2": 0.0, "r²SCAN+rVV10": 0.0, "optB88-vdW": 0.0, "RPBE": 0.0}, {"member": "Ti(N(CH3)2)4", "note": "The precursor's carbon has no sink in the model's main runs, so any that stays shuts the face, and limits the growth by assumption. A lack of deposition by the precursor alone, or a window's upper end, is therefore no sign that it's stable. In the other limit, if its carbon can also become graphite with no barrier, which may be too easy, the precursor alone still stops up to 650 °C in rev-vdW-DF2. Other residues, or fragments that don't reach bare C, can still shut the face, so that is no sign of stability either. In rev-vdW-DF2 at 325 to 400 °C a dose converts or removes nearly all of the main solid in the one layer within reach, so with a deeper reach it might go on. Near or below the simulated amounts of C* and Cl*, DFT's layers rebuild the face or react, so their saturation is unsure, and a real face may go on reacting.", "rev-vdW-DF2": 0.0, "r²SCAN+rVV10": 0.0, "optB88-vdW": 0.0, "RPBE": 0.0}, {"member": "TiBr4", "note": "TiBr3 leaves as fast as its vapour pressure in the model allows at 200 to 250 °C in r²SCAN+rVV10; 200 to 250 °C in optB88-vdW. That rate is an upper bound, and the pressure can be several powers of ten off, so any etching, onset or end of growth there is unsure. In rev-vdW-DF2 at 300 to 400 °C a dose converts or removes nearly all of the main solid in the one layer within reach, so with a deeper reach it might go on. Near or below the simulated amounts of Cl*, DFT's layers rebuild the face or react, so their saturation is unsure, and a real face may go on reacting.", "rev-vdW-DF2": 0.0, "r²SCAN+rVV10": 0.0, "optB88-vdW": 0.0, "RPBE": 0.0}, {"member": "TiCl4", "note": "TiCl3 leaves as fast as its vapour pressure in the model allows at 175 to 200 °C in rev-vdW-DF2; 200 to 275 °C in r²SCAN+rVV10; 225 to 300 °C in optB88-vdW. That rate is an upper bound, and the pressure can be several powers of ten off, so any etching, onset or end of growth there is unsure. In rev-vdW-DF2 at 275 to 400 °C a dose converts or removes nearly all of the main solid in the one layer within reach, so with a deeper reach it might go on. Near or below the simulated amounts of Cl*, DFT's layers rebuild the face or react, so their saturation is unsure, and a real face may go on reacting.", "rev-vdW-DF2": 0.0, "r²SCAN+rVV10": 0.0, "optB88-vdW": 0.0, "RPBE": 0.0}, {"member": "TiCpCl3", "note": "The precursor's carbon has no sink in the model's main runs, so any that stays shuts the face, and limits the growth by assumption. A lack of deposition by the precursor alone, or a window's upper end, is therefore no sign that it's stable. In the other limit, if its carbon can also become graphite with no barrier, which may be too easy, the precursor alone first goes on depositing at 425 °C in rev-vdW-DF2. Only bare C atoms and chains become graphite, so any other fragments can jam the face, and delay that by over 100 K. In rev-vdW-DF2 at 150 and 300 to 400 °C a dose converts or removes nearly all of the main solid in the one layer within reach, so with a deeper reach it might go on. Near or below the simulated amounts of C* and Cl*, DFT's layers rebuild the face or react, so their saturation is unsure, and a real face may go on reacting.", "rev-vdW-DF2": 0.0, "r²SCAN+rVV10": 0.0, "optB88-vdW": 0.0, "RPBE": 0.0}, {"member": "TiF4", "note": "AlCl2F or AlClF2 or AlF or AlF3 or TiF3 leaves as fast as its vapour pressure in the model allows at 125 and 275 to 450 °C in rev-vdW-DF2; 200 and 350 to 625 °C in r²SCAN+rVV10; 150 to 200 and 300 to 475 °C in optB88-vdW; 75 °C in RPBE. That rate is an upper bound, and the pressure can be several powers of ten off, so any etching, onset or end of growth there is unsure. In rev-vdW-DF2 at 325 to 400 °C a dose converts or removes nearly all of the main solid in the one layer within reach, so with a deeper reach it might go on. Near or below the simulated amounts of Cl*, DFT's layers rebuild the face or react, so their saturation is unsure, and a real face may go on reacting.", "rev-vdW-DF2": 0.0, "r²SCAN+rVV10": 0.0, "optB88-vdW": 0.0, "RPBE": 0.0}, {"member": "TiI4", "note": "TiI3 (which is assumed to be as volatile as TiBr3) leaves as fast as its vapour pressure in the model allows at 200 to 225 °C in r²SCAN+rVV10; 200 to 225 °C in optB88-vdW. That rate is an upper bound, and the pressure can be several powers of ten off, so any etching, onset or end of growth there is unsure. In rev-vdW-DF2 at 325 to 400 °C a dose converts or removes nearly all of the main solid in the one layer within reach, so with a deeper reach it might go on. Near or below the simulated amounts of Cl*, DFT's layers rebuild the face or react, so their saturation is unsure, and a real face may go on reacting.", "rev-vdW-DF2": 0.0, "r²SCAN+rVV10": 0.0, "optB88-vdW": 0.0, "RPBE": 0.0}], "agreement": {"margin": 25.0, "all methods but RPBE": {"on_each_member's_sign": {"agree": 0, "disagree": 0, "too_close_to_tell": 11}, "on_each_pair's_order": {"agree": 0, "disagree": 0, "too_close_to_tell": 55}}, "all methods": {"on_each_member's_sign": {"agree": 0, "disagree": 0, "too_close_to_tell": 11}, "on_each_pair's_order": {"agree": 0, "disagree": 0, "too_close_to_tell": 55}}, "r²SCAN+rVV10 against rev-vdW-DF2": {"on_each_member's_sign": {"agree": 0, "disagree": 0, "too_close_to_tell": 11}, "on_each_pair's_order": {"agree": 0, "disagree": 0, "too_close_to_tell": 55}, "mean_difference": 0.0, "mean_absolute_difference_as_percent_of_the_mean_size": null, "mean_absolute_difference_in_changes_between_members_as_percent_of_their_mean_size": null}, "optB88-vdW against rev-vdW-DF2": {"on_each_member's_sign": {"agree": 0, "disagree": 0, "too_close_to_tell": 11}, "on_each_pair's_order": {"agree": 0, "disagree": 0, "too_close_to_tell": 55}, "mean_difference": 0.0, "mean_absolute_difference_as_percent_of_the_mean_size": null, "mean_absolute_difference_in_changes_between_members_as_percent_of_their_mean_size": null}, "RPBE against rev-vdW-DF2": {"on_each_member's_sign": {"agree": 0, "disagree": 0, "too_close_to_tell": 11}, "on_each_pair's_order": {"agree": 0, "disagree": 0, "too_close_to_tell": 55}, "mean_difference": 0.0, "mean_absolute_difference_as_percent_of_the_mean_size": null, "mean_absolute_difference_in_changes_between_members_as_percent_of_their_mean_size": null}}}]}